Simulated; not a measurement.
{"material": "I4/mcm Ir₃Si(001) on Fm-3m NaI(100)", "family": "metals on semiconductors and insulators", "design": {"substrate": "NaI", "film": "Ir3Si", "fit": 1}, "method": "One abrupt interface between two stoichiometric slabs in vacuum, at 0 K, with the film strained to the substrate. Indices are on the axes of each space group's standard setting. Each crystal was relaxed beforehand in r²SCAN+rVV10 in VASP. The learned potential PET-MAD ranked its faces and endings, and with D3 chose the arrangement, and but for magnetic metals and some other magnets set the film's thinning and inner displacements and each slab's far face, which DFT holds as they are. r²SCAN+rVV10 in our DFT code (PAW, 480 eV, dipole correction) relaxed up to 6 Å on each side of the interface, and the same atoms of each slab alone, for up to three pairs of endings. The values are those of the pair with the highest work of separation less the cost of its two cuts, which is the potential's less what the bare slabs gain in DFT. Band edges are those of the unstrained bulk crystals in HSE06, plus any spin–orbit shift from r²SCAN in VASP, lined up by the atoms' potentials in each slab's middle, and followed to the interface along any field there.", "check_against_measurements": {"summary": "The barriers were compared with published measurements on 249 pairs, whatever face was measured and with a pair's two barriers related by its measured gap, and were 0.45 eV off for electrons and 0.53 for holes (root mean square), with the largest misses on wide gaps. Their differences between two substrates under one metal beat predicting none, though for electrons only narrowly without the gaps of over 5 eV, but those between two metals on one substrate didn't: they were 0.44 eV off against 0.38, though 70% of those measured at 0.2 eV or more had the right sign. The works were compared with those of 62 pairs, mostly from liquid drops on ceramics or glass and then raised by 28% (the median by which the solid metals' calculated surface energies exceed their liquids' measured surface tensions), and were 0.76 J/m² too high on average, most of all on nitrides, SiC and diamond, and their differences were worse than predicting none (1.04 against 0.54 J/m²). The dipole is unchecked. Where two metals' barriers were calculated to differ by 0.65 eV or more, the measured difference was typically a third of that, so a ranking of metals is the calculation's, and may not hold in real contacts. The 25 electron barriers that were calculated at 0.6 eV or less, with 1.5 eV or more for holes, were 0.5 eV too low on average. About a fifth of the library was added after this comparison: most of its magnets, ordered alloys and semimetals, every crystal of over 24 atoms, and those with Pr, Nd or a noble gas. Eleven electron barriers with those metals, seven of them Cr's, were then 0.77 eV off, or 0.43 without Cr on BN, which was 2.2 eV too low. Three more were stopped unfinished.", "properties": {"electron barrier": {"bar": "missed, with an error in a change of substrate of 0.63 eV, against a bar of 0.40 and 1.31 for predicting no change", "least_change_taken_as_resolved": "0.65 eV"}, "hole barrier": {"bar": "missed, with an error in a change of substrate of 0.80 eV, against a bar of 0.40 and 1.71 for predicting no change", "least_change_taken_as_resolved": "0.8 eV"}}, "failed": {"a barrier's change between two metals on one substrate": "an error of 0.44 eV, against a bar of 0.40 and 0.38 for predicting no change", "work of separation": "an error in a change of 1.04 J/m², against a bar of 0.45 and 0.54 for predicting no change"}}, "known_limit": "Against measurements of liquid metals on crystals with a gap, this method's works of separation did worse than predicting no change. They are those of ideal, clean faces, and can be many times the measured ones, above all on diamond, SiC and nitrides. Our DFT code often warns that a k-mesh, which is shifted off Γ, lacks the crystal's symmetry. For 107 bulk crystals with that warning, the HSE06 gaps were within 0.1 eV of VASP's. Its effect on the slabs is untested.", "warnings": ["Nothing tests how far the two crystals would react in time, or whether this interface could be grown. Other faces, endings or oxygen contents can give very different values."], "substrate": {"formula": "NaI", "space_group": "Fm-3m", "lattice_lengths_A": [6.381, 6.381, 6.381], "face": "(100)", "cells_in_the_ending": 1, "outer_planes_before_relaxing": "NaI, NaI at 3.2 Å", "on_the_relaxed_bare_face": "each element's outermost atom lies at a depth of 0.0 Å for I and 0.2 Å for Na", "hse06_gap_eV": 4.47, "r2scan_rvv10_gap_without_spin_orbit_coupling_eV": 4.49, "spin_orbit_coupling_included": true, "bare_ionisation_energy_eV": 6.14, "bare_electron_affinity_eV": 1.67}, "film": {"formula": "Ir3Si", "space_group": "I4/mcm", "lattice_lengths_A": [5.228, 5.228, 7.962], "face": "(001)", "cells_in_the_ending": 1, "outer_planes_before_relaxing": "Ir₄, Ir₂Si₂ at 2.0 Å", "on_the_relaxed_bare_face": "each element's outermost atom lies at a depth of 0.0 Å for Ir and 2.0 Å for Si", "note": "The lattice lengths are the unstrained crystal's, and the bare levels the strained film's.", "bare_work_function_eV": 5.43}, "fit": "4 cells of Ir₃Si(001) on 5 of NaI(100), with [010] along [01-3], in 101.8 Å² and 156 atoms; the film is strained by −3.5% and −3.5% in the plane and +2.7% along its normal", "values": {"electron_barrier_eV": 1.81, "hole_barrier_eV": 2.66, "work_of_separation_J_per_m2": 0.79, "shortest_distance_across_A": 2.66, "interface_dipole_eV": 1.95}, "standard_errors": {}, "definitions": {"electron_barrier_eV": "The substrate's conduction edge less the Fermi level.", "hole_barrier_eV": "The Fermi level less the substrate's valence edge.", "work_of_separation_J_per_m2": "The energy to part the interface into two relaxed slabs, with the film still strained.", "shortest_distance_across_A": "The shortest distance between an atom of the substrate and one of the film.", "interface_dipole_eV": "How far joining raises the film's levels against the substrate's, from where a common vacuum level puts them."}, "search": ["the learned potential PET-MAD, with D3's dispersion, relaxed 32 placings of 2 pairs of endings, and has a work of separation of 0.69 J/m² for this one", "NaI ends, before relaxing and in one cell of its face, in NaI, NaI at 3.2 Å", "Ir₃Si ends, before relaxing and in one cell of its face, in Ir₄, Ir₂Si₂ at 2.0 Å"], "other_endings": ["in the same DFT with Ir₃Si ending in Ir₂Si₂, Ir₄ at 2.0 Å, which ranks 0.30 J/m² behind: electron barrier 2.15 eV, hole barrier 2.32 eV, dipole +1.14 eV and work of separation 0.47 J/m², with a bare work function of 4.96 eV for Ir₃Si and Ir–I nearest across (its joined cell's furthest atom, of I, moved 0.45 Å)"], "bonding": "shortest distance across 2.66 Å (Ir–I, the film's atom first); contacts within 1.17 times their covalent radii and 0.7 Å of both atoms' shortest: Ir–I 4.9 per nm² at 2.66–2.90 Å, Ir–Na 12.8 per nm² at 2.96–3.54 Å", "structure": {"cell_A": [[4.512, 9.024, 0.0], [-9.024, 4.512, 0.0], [0.0, 0.0, 43.2]], "symbols": "Na I Na I Na I Na I Na I Na I Na I Na I Na I Na I Na I Na I Na I Na I Na I Na I Na I Na I Na I Na I Na I Na I Na I Na I Na I Na I Na I Na I Na I Na I Ir Ir Si Si Ir Ir Ir Ir Ir Ir Si Si Ir Ir Ir Ir Ir Ir Si Si Ir Ir Ir Ir Ir Ir Si Si Ir Ir Ir Ir Ir Ir Si Si Ir Ir Ir Ir Ir Ir Si Si Ir Ir Ir Ir Ir Ir Si Si Ir Ir Ir Ir Ir Ir Si Si Ir Ir Ir Ir Ir Ir Si Si Ir Ir Ir Ir Ir Ir Si Si Ir Ir Ir Ir Ir Ir Si Si Ir Ir Ir Ir Ir Ir Si Si Ir Ir Ir Ir", "substrate_atoms": 60, "positions_from_the_learned_potential_A": [[-2.25, 6.77, 7.26], [-4.51, 4.51, 7.08], [-4.5, 4.52, 10.29], [-2.25, 6.77, 10.36], [-2.26, 6.77, 13.52], [-4.51, 4.51, 13.52], [-4.51, 4.51, 16.71], [-2.26, 6.77, 16.71], [-2.26, 6.72, 19.78], [-4.55, 4.52, 19.9], [-4.61, 4.45, 23.04], [-2.27, 6.47, 23.11], [-2.25, 11.28, 7.26], [-4.51, 9.02, 7.08], [-4.5, 9.03, 10.29], [-2.25, 11.28, 10.36], [-2.26, 11.28, 13.52], [-4.51, 9.02, 13.52], [-4.51, 9.02, 16.71], [-2.26, 11.28, 16.71], [-2.27, 11.29, 19.78], [-4.47, 9.02, 19.98], [-4.36, 8.93, 23.15], [-2.29, 11.3, 23.06], [-6.76, 6.77, 7.26], [-9.02, 4.51, 7.08], [-9.01, 4.52, 10.29], [-6.77, 6.77, 10.36], [-6.77, 6.77, 13.52], [0.0, 0.0, 13.52], [0.0, 0.0, 16.71], [-6.77, 6.77, 16.71], [-6.77, 6.8, 19.77], [-0.01, 0.03, 20.02], [-0.04, 0.09, 23.27], [-6.69, 6.83, 23.08], [2.26, 6.77, 7.26], [0.01, 4.51, 7.08], [0.01, 4.52, 10.29], [2.26, 6.77, 10.36], [2.26, 6.77, 13.52], [0.0, 4.51, 13.52], [0.0, 4.51, 16.71], [2.26, 6.77, 16.71], [2.27, 6.77, 19.79], [0.0, 4.49, 19.92], [-0.01, 4.37, 23.07], [2.3, 6.7, 23.04], [-2.25, 2.26, 7.26], [0.01, 9.02, 7.08], [0.01, 9.03, 10.29], [-2.25, 2.26, 10.36], [-2.26, 2.26, 13.52], [0.0, 9.02, 13.52], [0.0, 9.02, 16.71], [-2.26, 2.26, 16.71], [-2.29, 2.25, 19.77], [-0.03, 8.99, 19.97], [-0.09, 8.85, 23.14], [-2.42, 2.23, 23.01], [-1.1, 3.79, 36.04], [-4.49, 2.64, 36.04], [-2.22, 1.53, 36.12], [-3.37, 4.9, 36.12], [-0.12, 2.23, 34.01], [-2.09, 5.33, 34.0], [0.45, 4.77, 34.0], [-2.66, 2.79, 34.01], [-4.49, 2.65, 31.98], [-1.1, 3.78, 31.98], [-3.36, 4.91, 31.98], [-2.23, 1.52, 31.98], [-1.25, 5.61, 29.95], [-0.98, 1.95, 29.93], [-2.96, 3.63, 29.95], [0.71, 3.91, 29.89], [-1.25, 3.81, 27.84], [-4.5, 2.64, 27.89], [-2.26, 1.58, 27.88], [-3.33, 4.95, 27.92], [-0.1, 2.23, 25.97], [-2.13, 5.33, 25.69], [0.4, 4.79, 25.97], [-2.66, 2.74, 25.67], [1.15, 8.3, 36.04], [-2.23, 7.15, 36.04], [0.04, 6.04, 36.12], [-1.11, 9.41, 36.12], [2.14, 6.74, 34.01], [0.16, 9.84, 34.0], [2.7, 9.28, 34.0], [-0.4, 7.3, 34.01], [-2.23, 7.17, 31.98], [1.15, 8.29, 31.98], [-1.1, 9.42, 31.98], [0.02, 6.04, 31.98], [1.02, 10.11, 29.91], [1.31, 6.44, 29.97], [-0.67, 8.14, 29.93], [3.0, 8.42, 29.94], [1.2, 8.19, 27.92], [-2.23, 7.13, 27.92], [0.04, 6.02, 27.98], [-1.08, 9.43, 27.97], [2.18, 6.72, 25.74], [0.16, 9.78, 25.98], [2.71, 9.29, 25.98], [-0.38, 7.25, 25.94], [-5.62, 6.05, 36.04], [0.02, 0.38, 36.04], [-6.73, 3.78, 36.12], [1.15, 2.64, 36.12], [-4.63, 4.49, 34.01], [-6.6, 7.58, 34.0], [-4.06, 7.02, 34.0], [-7.17, 5.05, 34.01], [0.03, 0.4, 31.98], [-5.61, 6.03, 31.98], [1.15, 2.65, 31.98], [-6.74, 3.78, 31.98], [-5.76, 7.88, 29.97], [-5.49, 4.22, 29.91], [-7.45, 5.9, 29.95], [-3.79, 6.18, 29.95], [-5.65, 6.1, 27.92], [0.03, 0.39, 27.96], [-6.73, 3.76, 27.88], [1.19, 2.66, 27.89], [-4.59, 4.52, 26.0], [-6.65, 7.63, 25.72], [-4.09, 7.06, 25.93], [-7.15, 5.03, 25.95], [-3.36, 10.56, 36.04], [2.28, 4.9, 36.04], [-4.48, 8.29, 36.12], [3.4, 7.15, 36.12], [-2.37, 9.0, 34.01], [-4.35, 12.1, 34.0], [-1.81, 11.53, 34.0], [-4.91, 9.56, 34.01], [2.28, 4.91, 31.98], [-3.36, 10.55, 31.98], [3.41, 7.16, 31.98], [-4.49, 8.29, 31.98], [-3.49, 12.39, 29.95], [-3.21, 8.71, 29.94], [-5.17, 10.41, 29.92], [-1.51, 10.7, 29.98], [-3.27, 10.58, 27.94], [2.29, 4.88, 27.89], [-4.47, 8.27, 27.96], [3.38, 7.13, 27.9], [-2.32, 8.99, 25.96], [-4.35, 12.08, 25.98], [-1.77, 11.55, 25.74], [-4.86, 9.54, 26.0]], "relaxed_positions_A": [[-2.25, 6.77, 7.26], [-4.51, 4.51, 7.08], [-4.5, 4.52, 10.29], [-2.25, 6.77, 10.36], [-2.26, 6.77, 13.52], [-4.51, 4.51, 13.52], [-4.51, 4.51, 16.71], [-2.26, 6.77, 16.71], [-2.24, 6.72, 19.8], [-4.52, 4.51, 19.9], [-4.52, 4.44, 23.11], [-2.15, 6.79, 22.92], [-2.25, 11.28, 7.26], [-4.51, 9.02, 7.08], [-4.5, 9.03, 10.29], [-2.25, 11.28, 10.36], [-2.26, 11.28, 13.52], [-4.51, 9.02, 13.52], [-4.51, 9.02, 16.71], [-2.26, 11.28, 16.71], [-2.25, 11.28, 19.9], [-4.49, 9.02, 19.95], [-4.44, 9.03, 23.24], [-2.27, 11.32, 23.15], [-6.76, 6.77, 7.26], [-9.02, 4.51, 7.08], [-9.01, 4.52, 10.29], [-6.77, 6.77, 10.36], [-6.77, 6.77, 13.52], [0.0, 0.0, 13.52], [0.0, 0.0, 16.71], [-6.77, 6.77, 16.71], [-6.75, 6.77, 19.9], [0.02, 0.01, 19.98], [-0.02, 0.05, 23.34], [-6.65, 6.78, 23.2], [2.26, 6.77, 7.26], [0.01, 4.51, 7.08], [0.01, 4.52, 10.29], [2.26, 6.77, 10.36], [2.26, 6.77, 13.52], [0.0, 4.51, 13.52], [0.0, 4.51, 16.71], [2.26, 6.77, 16.71], [2.28, 6.77, 19.9], [0.03, 4.48, 19.88], [0.05, 4.37, 23.05], [2.24, 6.74, 23.12], [-2.25, 2.26, 7.26], [0.01, 9.02, 7.08], [0.01, 9.03, 10.29], [-2.25, 2.26, 10.36], [-2.26, 2.26, 13.52], [0.0, 9.02, 13.52], [0.0, 9.02, 16.71], [-2.26, 2.26, 16.71], [-2.26, 2.24, 19.87], [-0.01, 9.01, 19.92], [0.03, 9.01, 23.2], [-2.3, 2.23, 23.05], [-1.13, 3.81, 36.18], [-4.52, 2.66, 36.18], [-2.25, 1.55, 36.25], [-3.39, 4.92, 36.25], [-0.14, 2.25, 34.15], [-2.12, 5.35, 34.14], [0.42, 4.79, 34.14], [-2.68, 2.81, 34.15], [-4.51, 2.67, 32.12], [-1.13, 3.8, 32.12], [-3.39, 4.93, 32.11], [-2.26, 1.55, 32.11], [-1.27, 5.64, 30.03], [-1.0, 1.96, 30.08], [-2.98, 3.67, 30.06], [0.69, 3.92, 30.03], [-1.17, 3.73, 27.99], [-4.5, 2.68, 28.0], [-2.27, 1.56, 28.02], [-3.15, 5.02, 28.03], [-0.07, 2.2, 26.11], [-2.24, 5.35, 25.16], [0.15, 4.8, 25.99], [-2.62, 2.77, 25.88], [1.13, 8.32, 36.18], [-2.26, 7.17, 36.18], [0.01, 6.06, 36.25], [-1.14, 9.43, 36.25], [2.11, 6.76, 34.15], [0.14, 9.86, 34.14], [2.68, 9.3, 34.14], [-0.42, 7.32, 34.15], [-2.26, 7.19, 32.12], [1.13, 8.31, 32.12], [-1.13, 9.44, 32.11], [-0.0, 6.06, 32.11], [1.0, 10.14, 30.05], [1.26, 6.47, 30.09], [-0.71, 8.18, 30.04], [2.96, 8.44, 30.07], [1.13, 8.24, 28.02], [-2.3, 7.25, 28.0], [-0.0, 6.05, 28.05], [-1.06, 9.52, 28.07], [2.13, 6.7, 25.93], [0.17, 9.78, 26.05], [2.71, 9.28, 26.09], [-0.51, 7.23, 26.05], [-5.64, 6.07, 36.18], [-0.0, 0.4, 36.18], [-6.76, 3.8, 36.25], [1.12, 2.66, 36.25], [-4.65, 4.51, 34.15], [-6.63, 7.6, 34.14], [-4.09, 7.04, 34.14], [-7.19, 5.07, 34.15], [-0.0, 0.42, 32.12], [-5.64, 6.05, 32.12], [1.13, 2.67, 32.11], [-6.77, 3.8, 32.11], [-5.79, 7.9, 30.08], [-5.51, 4.23, 30.03], [-7.47, 5.92, 30.08], [-3.8, 6.19, 30.07], [-5.6, 6.07, 28.03], [0.01, 0.41, 28.06], [-6.78, 3.74, 27.99], [1.28, 2.66, 28.01], [-4.44, 4.6, 26.13], [-6.73, 7.75, 25.88], [-4.05, 7.12, 26.0], [-7.08, 5.08, 26.08], [-3.39, 10.58, 36.18], [2.25, 4.92, 36.18], [-4.5, 8.31, 36.25], [3.38, 7.17, 36.25], [-2.4, 9.02, 34.15], [-4.37, 12.12, 34.14], [-1.83, 11.55, 34.14], [-4.94, 9.58, 34.15], [2.26, 4.93, 32.12], [-3.38, 10.57, 32.12], [3.38, 7.18, 32.11], [-4.51, 8.31, 32.11], [-3.51, 12.41, 30.08], [-3.25, 8.74, 30.09], [-5.22, 10.44, 30.04], [-1.54, 10.71, 30.1], [-3.35, 10.57, 28.06], [2.2, 4.94, 27.99], [-4.52, 8.26, 28.09], [3.38, 7.19, 27.99], [-2.31, 9.12, 26.07], [-4.32, 12.1, 26.08], [-1.68, 11.66, 25.9], [-4.88, 9.55, 26.15]], "largest_force_eV_per_A": 0.042}, "run_times": ["structure search with the learned potential PET-MAD and D3 (156 atoms): 232 s on 16 vCPUs (AMD EPYC).", "r²SCAN+rVV10 potentials and edges of a bulk crystal in our DFT code (2 atoms): 7 s on 16 vCPUs (Intel Xeon).", "HSE06 band edges of a bulk crystal in our DFT code (2 atoms): 5 s on 16 vCPUs (AMD EPYC).", "r²SCAN+rVV10 relaxation of a slab in our DFT code, 6 runs (60 to 156 atoms): 33 to 2,117 s each on 16 vCPUs (AMD EPYC, Intel Xeon).", "r²SCAN+rVV10 single point of a slab in our DFT code, 2 runs (156 atoms): 225 to 290 s each on 60 vCPUs (Intel Xeon).", "r²SCAN+rVV10 single point of a slab in our DFT code, 3 runs (60 to 96 atoms): 88 to 197 s each on 16 vCPUs (AMD EPYC, Intel Xeon)."]}